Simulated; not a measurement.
{"property": "how strain changes a point defect's energies", "host": "zinc-blende GaP", "formula": "GaP", "defect": "Cd on a site of Ga paired with a vacancy of P", "symbol": "Cd_Ga–v_P", "method": "Plane-wave PAW DFT, in a supercell of 256 sites with one k-point away from Γ, Gaussian smearing of 0.01 eV and no symmetry, at 0 K and without vibrations, dispersion or spin–orbit coupling. Each charge starts from its own lowest site, structure and spin, which a search of many sites, rebonded shapes and random moves had found in r²SCAN and HSE06, without strain and with an older build. Other low shapes or spins were tried again here, and any that came lower was taken. HSE06 relaxed the atoms to 0.005 eV/Å without strain, and to 0.01 at each strain of the series. DD-r²SCAN and r²SCAN each moved the atoms again, without strain. Each method has its own lattice and elastic constants, and its cutoff's middle is 390 eV in HSE06, 450 eV in DD-r²SCAN and 450 eV in r²SCAN. DD-r²SCAN is a dielectric-dependent global hybrid on r²SCAN, whose 10.7% of exact exchange is the inverse of r²SCAN's optical permittivity. G₀W₀ gives only the slope of the host's gap, on r²SCAN's orbitals and lattice and among 6×6×6 k-points. Each relaxed cell was searched for lower electronic states, with an open shell's net spin held. A strained one starts from the unstrained structure and magnetic order, so another form may come lower under strain. Dipoles come from the stress less the perfect supercell's, averaged over the defect's own symmetry. Charged formation energies have Kumagai and Oba's correction, with r²SCAN's static permittivity and its slope in the strain. Their dipoles take the band edge's own slope, in place of the program's estimated offset.", "known_error": "Against measurements, and as a share of their mean size, HSE06 missed the volumes of 12 dopants in Si, Ge, GaAs and diamond by 20% on average, the pressure shifts of 16 levels in Si, Ge, GaAs and InP by 19%, and the traceless dipoles of 6 defects in Si and diamond by 26%, with every clear sign right. Most of those levels' shifts are largely the band's own. No other host was checked, and so no oxide or nitride.", "definitions": "Strain and stress are positive in tension. The conventional cell's a lies along x and its b in the plane of x and y, and tensors are listed as xx, yy, zz, yz, xz and xy. The elastic dipole is minus the formation energy's slope in the strain, with the atoms' chemical potentials fixed. The relaxation volume is that energy's slope in the pressure, where 1 Å³ is 6.24 meV/GPa. It's the crystal's change of volume at a fixed number of sites. An atom's listed neighbours are only its nearest, and may leave out bonds that are over about a tenth longer. So these volumes and the series leave out the new site that a vacancy's atom may take elsewhere, which its formation volume and enthalpy would include. A charged defect's values depend on where its electrons go, and have the Fermi level tied to the valence band's top unless they name the conduction band. Where a strain splits either edge, dipoles and slopes take its mean, while the series takes the highest valence state and the lowest conduction one. Under biaxial strain the crystal is a film on the named plane with a free face, and under uniaxial stress a bar along the named direction with free sides, both by linear elasticity. Slopes are for the printed orientation under each equivalent plane or direction. The series takes at each sign the one that lowers the energy most, as if the defect could turn. Each charge is oriented and turned by itself, so the difference of two charges' printed slopes needn't be a level's.", "notes": ["At the charge -2: Another spin lay close in the search, so the spin is uncertain.", "By the search it can also take the charge +2, at which it wasn't strained.", "At a biaxial strain of +2% in HSE06, the charge -1 may have changed its form, as an atom moved 0.34 Å."], "host_crystal": {"space_group": "F-43m", "a_b_c_Å": {"HSE06": [5.465, 5.465, 5.465], "DD-r²SCAN": [5.444, 5.444, 5.444], "r²SCAN": [5.452, 5.452, 5.452]}, "volume_per_atom_Å3": {"HSE06": 20.4, "DD-r²SCAN": 20.17, "r²SCAN": 20.26}, "bulk_modulus_GPa": {"HSE06": 88, "DD-r²SCAN": 91, "r²SCAN": 88}, "elastic_constants_in_HSE06_GPa": {"C11": 142, "C12": 61, "C44": 72}, "band_gap_eV": {"HSE06": 2.27, "DD-r²SCAN": 2.35, "r²SCAN": 1.85}, "gap_under_pressure_meV_per_GPa": {"HSE06": -20.1, "DD-r²SCAN": -17.8, "r²SCAN": -19.1, "G₀W₀": -13.3}, "dipole_to_add_per_unit_charge_for_the_conduction_band_in_HSE06_eV": [-1.8, -1.8, -1.8, 0.0, 0.0, 0.0]}, "states": [{"charge": 0, "net_spin_μB": 0, "structure_in_HSE06": {"point_group_within_0.04_Å": "3m", "in_words": "One Cd has 3 P at 2.63 Å, and lies 0.72 Å from a site of Ga, which in the perfect crystal has 4 neighbours at a mean 2.37 Å. A site of P, which in the perfect crystal has 4 neighbours at a mean 2.37 Å, is empty, with 1 Cd at 1.65 Å and 3 Ga at 2.35 Å from its middle.", "nearest_atoms_Å": ["Cd 0.47 -0.47 -0.47", "Ga -1.81 1.81 -0.91", "Ga 0.91 1.81 1.81", "Ga -1.82 -0.91 1.82", "P -0.50 -2.20 -2.20", "P 2.20 0.50 -2.20", "P 2.20 -2.20 0.50"]}, "Bader_charges_and_volumes_in_HSE06": "Cd +0.37 e and 24.1 Å³; the perfect host's Ga +0.97 e and 14.6 Å³; the perfect host's P -0.97 e and 26.2 Å³", "elastic_dipole_eV": {"HSE06": [-4.9, -4.9, -4.9, -2.0, 2.0, 2.0], "DD-r²SCAN": [-5.4, -5.4, -5.4, -2.1, 2.1, 2.1], "r²SCAN": [-5.6, -5.6, -5.6, -2.2, 2.2, 2.2]}, "relaxation_volume_Å3": {"HSE06": -8.9, "DD-r²SCAN": -9.6, "r²SCAN": -10.3}, "slopes_of_the_formation_energy": {"meV_per_%_of_biaxial_strain": {"(0 0 1), (0 1 0), (1 0 0)": {"HSE06": 56, "DD-r²SCAN": 62, "r²SCAN": 65}}, "meV_per_%_of_strain_under_uniaxial_stress": {"[1 1 0], [0 1 -1], [1 0 1]": {"HSE06": 7, "DD-r²SCAN": 8, "r²SCAN": 9}, "[1 -1 0], [1 0 -1], [0 1 1]": {"HSE06": 47, "DD-r²SCAN": 52, "r²SCAN": 55}}}}, {"charge": -1, "net_spin_μB": 1, "structure_in_HSE06": {"point_group_within_0.04_Å": "m", "in_words": "One Cd has 3 P at 2.64 to 2.69 Å and 3 Ga at 3.03 to 3.12 Å, and lies 0.79 Å from a site of Ga, which in the perfect crystal has 4 neighbours at a mean 2.37 Å. A site of P, which in the perfect crystal has 4 neighbours at a mean 2.37 Å, is empty, with 1 Cd at 1.58 Å and 3 Ga at 2.19 to 2.23 Å from its middle. The largest moments, in μB, are 0.27 on Ga.", "nearest_atoms_Å": ["Cd 0.44 -0.48 -0.44", "Ga -1.62 1.83 -0.83", "Ga 0.83 1.83 1.61", "Ga -1.68 -0.91 1.67", "P 2.22 -2.20 0.48", "P -0.48 -2.20 -2.22", "P 2.21 0.50 -2.21"]}, "Bader_charges_and_volumes_in_HSE06": "Cd +0.46 e and 22.0 Å³", "elastic_dipole_eV": {"HSE06": [-7.9, -4.0, -7.9, -4.0, -0.1, 4.0], "DD-r²SCAN": [-8.1, -4.4, -8.1, -4.3, -0.1, 4.3], "r²SCAN": [-8.0, -4.7, -8.0, -4.3, 0.2, 4.3]}, "relaxation_volume_Å3": {"HSE06": -12.1, "DD-r²SCAN": -12.1, "r²SCAN": -12.6}, "relaxation_volume_with_the_Fermi_level_at_the_conduction_band_Å3": {"HSE06": -8.8, "DD-r²SCAN": -9.3, "r²SCAN": -9.5}, "slopes_of_the_formation_energy": {"meV_per_%_of_biaxial_strain": {"(0 0 1), (1 0 0)": {"HSE06": 51, "DD-r²SCAN": 56, "r²SCAN": 59}, "(0 1 0)": {"HSE06": 123, "DD-r²SCAN": 124, "r²SCAN": 120}}, "meV_per_%_of_strain_under_uniaxial_stress": {"[1 1 0], [0 1 -1]": {"HSE06": -16, "DD-r²SCAN": -16, "r²SCAN": -14}, "[1 -1 0], [0 1 1]": {"HSE06": 66, "DD-r²SCAN": 71, "r²SCAN": 72}, "[1 0 -1]": {"HSE06": 59, "DD-r²SCAN": 60, "r²SCAN": 61}, "[1 0 1]": {"HSE06": 62, "DD-r²SCAN": 62, "r²SCAN": 57}}}}, {"charge": -2, "net_spin_μB": 0, "structure_in_HSE06": {"point_group_within_0.04_Å": "m", "in_words": "One Cd has 2 P at 2.58 Å, 1 P at 2.73 Å and 1 Ga at 2.77 Å, and lies 0.69 Å from a site of Ga, which in the perfect crystal has 4 neighbours at a mean 2.37 Å. A site of P, which in the perfect crystal has 4 neighbours at a mean 2.37 Å, is empty, with 1 Cd at 1.77 Å and 3 Ga at 2.02 to 2.07 Å from its middle. The host's other largest moves are Ga by 0.56 Å, Ga by 0.56 Å and Ga by 0.42 Å.", "nearest_atoms_Å": ["Cd -0.62 0.44 -0.44", "Ga 2.10 0.56 1.40", "Ga 2.10 -1.40 -0.56", "Ga -0.79 -1.51 1.51", "P -2.16 -0.50 -2.28", "P -2.16 2.28 0.50", "P 0.62 2.16 -2.16"]}, "Bader_charges_and_volumes_in_HSE06": "Cd +0.50 e and 21.2 Å³", "elastic_dipole_eV": {"HSE06": [0.8, -11.5, -11.5, -1.6, -2.9, 2.9], "DD-r²SCAN": [0.8, -11.7, -11.7, -1.7, -3.1, 3.1], "r²SCAN": [0.3, -11.6, -11.6, -1.6, -3.1, 3.1]}, "relaxation_volume_Å3": {"HSE06": -13.5, "DD-r²SCAN": -13.4, "r²SCAN": -13.9}, "relaxation_volume_with_the_Fermi_level_at_the_conduction_band_Å3": {"HSE06": -7.1, "DD-r²SCAN": -7.7, "r²SCAN": -7.8}, "slopes_of_the_formation_energy": {"meV_per_%_of_biaxial_strain": {"(0 0 1), (0 1 0)": {"HSE06": 9, "DD-r²SCAN": 9, "r²SCAN": 14}, "(1 0 0)": {"HSE06": 236, "DD-r²SCAN": 241, "r²SCAN": 234}}, "meV_per_%_of_strain_under_uniaxial_stress": {"[1 1 0], [1 0 -1]": {"HSE06": -25, "DD-r²SCAN": -27, "r²SCAN": -24}, "[1 -1 0], [1 0 1]": {"HSE06": 33, "DD-r²SCAN": 36, "r²SCAN": 39}, "[0 1 1]": {"HSE06": 131, "DD-r²SCAN": 135, "r²SCAN": 131}, "[0 1 -1]": {"HSE06": 100, "DD-r²SCAN": 101, "r²SCAN": 98}}}}], "levels": [{"transition": "(0/-1)", "above_the_valence_band_eV": {"HSE06": 1.57, "DD-r²SCAN": 1.51, "r²SCAN": 1.22}, "growth_of_its_distance_from_the_valence_band_meV_per_GPa": {"HSE06": -20, "DD-r²SCAN": -16, "r²SCAN": -14}, "growth_of_its_distance_from_the_conduction_band_meV_per_GPa": {"HSE06": 0, "DD-r²SCAN": -2, "r²SCAN": -5}}, {"transition": "(-1/-2)", "above_the_valence_band_eV": {"HSE06": 1.65, "DD-r²SCAN": 1.7, "r²SCAN": 1.41}, "growth_of_its_distance_from_the_valence_band_meV_per_GPa": {"HSE06": -9, "DD-r²SCAN": -8, "r²SCAN": -8}, "growth_of_its_distance_from_the_conduction_band_meV_per_GPa": {"HSE06": -11, "DD-r²SCAN": -10, "r²SCAN": -11}}], "agreement_of_the_methods": "Each of the defect's volumes and slopes has 3 methods. Of the 24 that aren't close to zero, they agree on every sign, and their range is a median 9% of the largest size. They agree on the order of the charges' volumes.", "series_in_HSE06": {"hydrostatic_pressure": {"volume_change_%": [-1.5, 0.0, 1.5], "pressure_GPa": [1.36, 0.0, -1.27], "band_gap_eV": [2.246, 2.271, 2.295], "charge_0": {"change_in_formation_energy_meV": [-83, 0, 63], "mean_distance_from_Cd_to_its_3_nearest_P_Å": [2.622, 2.628, 2.633], "mean_distance_from_an_empty_site_of_P_to_its_neighbours_Å": [2.131, 2.171, 2.214]}, "charge_-1": {"change_in_formation_energy_meV": [-108, 0, 89], "mean_distance_from_Cd_to_its_3_nearest_P_Å": [2.643, 2.655, 2.665], "mean_distance_from_an_empty_site_of_P_to_its_neighbours_Å": [2.018, 2.049, 2.081]}, "charge_-2": {"change_in_formation_energy_meV": [-119, 0, 100], "mean_distance_from_Cd_to_its_3_nearest_P_Å": [2.616, 2.627, 2.638], "mean_distance_from_an_empty_site_of_P_to_its_neighbours_Å": [1.948, 1.971, 1.995]}, "(0/-1)_above_the_valence_band_eV": [1.542, 1.567, 1.592], "(-1/-2)_above_the_valence_band_eV": [1.637, 1.648, 1.66]}, "biaxial_strain_on_(0 0 1)_unless_another_is_named": {"strain_%": [-2.0, -1.0, 0.0, 1.0, 2.0], "stress_GPa": [-3.21, -1.55, 0.0, 1.46, 2.82], "volume_change_per_unit_strain": 1.14, "band_gap_eV": [2.046, 2.16, 2.271, 2.114, 1.959], "rise_of_the_valence_top_beyond_its_mean_slope_meV": [81, 38, 0, 71, 139], "what_spin–orbit_coupling_would_add_to_that_rise_meV": [0, 0, 0, -18, -24], "charge_0": {"change_in_formation_energy_meV": [-165, -69, 0, 43, 59], "mean_distance_from_Cd_to_its_3_nearest_P_Å": [2.617, 2.622, 2.628, 2.635, 2.638], "mean_distance_from_an_empty_site_of_P_to_its_neighbours_Å": [2.111, 2.141, 2.171, 2.202, 2.24]}, "charge_-1": {"plane": ["(0 1 0)", "(0 1 0)", null, "(0 0 1)", "(0 0 1)"], "change_in_formation_energy_meV": [-423, -185, 0, -33, -96], "mean_distance_from_Cd_to_its_3_nearest_P_Å": [2.609, 2.632, 2.655, 2.658, 2.683], "mean_distance_from_an_empty_site_of_P_to_its_neighbours_Å": [2.002, 2.024, 2.049, 2.074, 2.13]}, "charge_-2": {"plane": ["(1 0 0)", "(1 0 0)", null, "(0 0 1)", "(0 0 1)"], "change_in_formation_energy_meV": [-705, -330, 0, -142, -291], "mean_distance_from_Cd_to_its_3_nearest_P_Å": [2.599, 2.614, 2.627, 2.634, 2.642], "mean_distance_from_an_empty_site_of_P_to_its_neighbours_Å": [1.955, 1.963, 1.971, 1.993, 2.015]}, "(0/-1)_above_the_valence_band_eV": [1.309, 1.45, 1.567, 1.491, 1.412], "(-1/-2)_above_the_valence_band_eV": [1.366, 1.504, 1.648, 1.54, 1.453]}, "uniaxial_stress_along_[1 1 0]_unless_another_is_named": {"strain_%": [-1.0, 0.0, 1.0], "stress_GPa": [-1.5, 0.0, 1.44], "volume_change_per_unit_strain": 0.56, "band_gap_eV": [2.175, 2.271, 2.183], "rise_of_the_valence_top_beyond_its_mean_slope_meV": [60, 0, 34], "what_spin–orbit_coupling_would_add_to_that_rise_meV": [-17, 0, -6], "charge_0": {"direction": ["[1 -1 0]", null, "[1 1 0]"], "change_in_formation_energy_meV": [-59, 0, -7], "mean_distance_from_Cd_to_its_3_nearest_P_Å": [2.627, 2.628, 2.629], "mean_distance_from_an_empty_site_of_P_to_its_neighbours_Å": [2.166, 2.171, 2.2]}, "charge_-1": {"direction": ["[1 -1 0]", null, "[1 1 0]"], "change_in_formation_energy_meV": [-135, 0, -62], "mean_distance_from_Cd_to_its_3_nearest_P_Å": [2.657, 2.655, 2.665], "mean_distance_from_an_empty_site_of_P_to_its_neighbours_Å": [2.041, 2.049, 2.065]}, "charge_-2": {"direction": ["[0 1 1]", null, "[1 1 0]"], "change_in_formation_energy_meV": [-260, 0, -100], "mean_distance_from_Cd_to_its_3_nearest_P_Å": [2.624, 2.627, 2.636], "mean_distance_from_an_empty_site_of_P_to_its_neighbours_Å": [1.965, 1.971, 1.98]}, "(0/-1)_above_the_valence_band_eV": [1.491, 1.567, 1.512], "(-1/-2)_above_the_valence_band_eV": [1.523, 1.648, 1.611]}}, "run_times": ["r²SCAN relaxation and search for lower states of the perfect supercell, in the DFT code (256 atoms): 176 s on 32 vCPUs (AMD EPYC).", "r²SCAN relaxation, in the DFT code, 10 runs (255 atoms): 185 to 1,597 s each on 16 vCPUs (AMD EPYC 9755, Intel Xeon 6975P-C, Intel Xeon Platinum 8488C).", "HSE06 relaxation and search for lower states of the perfect supercell, in the DFT code (256 atoms): 56 s on one H200.", "HSE06 relaxation and search for lower states, in the DFT code, 3 runs (255 atoms): 60 to 72 s each on one H100.", "HSE06 relaxations and searches for lower states under strain of the perfect supercell, in the DFT code, 6 runs (256 atoms): 94 to 179 s each on one H200.", "HSE06 relaxations and searches for lower states under strain of the perfect supercell, in the DFT code (256 atoms): 179 s on one H100.", "HSE06 relaxations and searches for lower states under strain, in the DFT code, 3 runs (255 atoms): 432 to 536 s each on one H100.", "HSE06 relaxation, in the DFT code, 2 runs (255 atoms): 21 to 26 s each on one H100.", "DD-r²SCAN relaxation and search for lower states of the perfect supercell, in the DFT code (256 atoms): 72 s on one H100.", "DD-r²SCAN relaxation and search for lower states, in the DFT code, 3 runs (255 atoms): 77 to 89 s each on one H100.", "r²SCAN relaxation and search for lower states, in the DFT code, 3 runs (255 atoms): 242 to 405 s each on 32 vCPUs (AMD EPYC 9755)."]}